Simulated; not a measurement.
{"formula": "ZrIr6Si4", "space_group": "P-6m2", "property": "Bader charges", "method": {"name": "r²SCAN, with Bader's analysis of the density", "program": "our DFT code", "known_error": "In our tests on over 100 crystals, our DFT code's and VASP's mean charges of an element differed by 0.01 e in the median, and by about 0.3 e at most, in perchlorates, where our DFT code's match a calculation with all the electrons."}, "notes": ["Sites are numbered by element in the order of the structure's list, and are given only where an element's atoms differ by 0.05 e or more.", "A Bader charge is not an oxidation state: in a salt it's usually smaller, and in an alloy it also counts how the atoms share the space.", "Our own script averages the atoms' charges, and gives any maximum of the density on a bond between two like atoms of a non-metal or metalloid to those atoms.", "Electrons between the atoms, as in an electride, count as an atom's unless the density has a maximum there.", "The values leave out spin–orbit coupling."], "values": {"mean_charges_e": {"Zr": 1.91, "Ir": -1.21, "Si": 1.33}, "charges_of_unlike_sites_e": {"Ir1": -1.03, "Ir2": -1.39, "Si1": 1.47, "Si2": 1.29}, "mean_basin_volumes_Å3": {"Zr": 13.5, "Ir": 18.6, "Si": 8.3}}, "structure": {"cell": {"a": 6.952, "c": 3.786}, "sites": [["Zr", "1a", 0, 0, 0], ["Ir", "3j", 0.5322, 0.4678, 0], ["Ir", "3k", 0.1941, 0.8059, 0.5], ["Si", "1c", "1/3", "2/3", 0], ["Si", "3k", 0.8032, 0.1968, 0.5]], "relaxed_in": "r²SCAN", "starting_structure": "a guess, made by putting other elements into another crystal's structure, and relaxing or resizing it with learned potentials"}, "ground_state": {"method": "r²SCAN", "program": "our DFT code", "energy_above_hull_meV_per_atom": 17, "magnetic_order": "none"}, "run_times": {"this_property": ["Our DFT code, r²SCAN single point with Bader charges (11 atoms, 637 k-points): 68 s on 4 vCPUs (AMD EPYC)."]}}